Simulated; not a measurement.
{"formula": "Fr2AgNbS4", "space_group": "Fddd", "property": "Bader charges", "method": {"name": "r²SCAN+rVV10, with Bader's analysis of the density", "program": "our DFT code", "known_error": "In our tests on over 100 crystals, our DFT code's and VASP's mean charges of an element differed by 0.01 e in the median, and by about 0.3 e at most, in perchlorates, where our DFT code's match a calculation with all the electrons."}, "notes": ["A Bader charge is not an oxidation state: in a salt it's usually smaller, and in an alloy it also counts how the atoms share the space.", "Our own script averages the atoms' charges, and gives any maximum of the density on a bond between two like atoms of a non-metal or metalloid to those atoms.", "The values leave out spin–orbit coupling.", "The remaining notes are on the crystal's structure and ground state.", "Nearly all the compounds of Fr from which the hull is built are copies of like elements' compounds, so a missing competing phase is likelier than usual.", "r²SCAN+rVV10 puts Cu's and Ag's filled d levels too high, so such a compound's gap is typically 0.6 to 1.1 eV too narrow, and can close."], "values": {"mean_charges_e": {"Fr": 0.84, "Ag": 0.33, "Nb": 1.88, "S": -0.97}, "mean_basin_volumes_Å3": {"Fr": 43.2, "Ag": 22.0, "Nb": 13.9, "S": 34.9}}, "structure": {"origin_choice": 2, "cell": {"a": 5.948, "b": 14.276, "c": 24.888}, "sites": [["Fr", "16g", 0.125, 0.125, 0.4458], ["Ag", "8a", 0.125, 0.125, 0.125], ["Nb", "8b", 0.125, 0.125, 0.625], ["S", "32h", 0.0925, 0.2804, 0.9286]], "relaxed_in": "r²SCAN+rVV10", "starting_structure": "a guess, made by putting other elements into another crystal's structure, with its cell estimated from like compounds, by learned potentials and a fit to DFT's volumes"}, "ground_state": {"method": "r²SCAN+rVV10", "program": "our DFT code", "energy_above_hull_meV_per_atom": 0, "magnetic_order": "none"}, "run_times": {"this_property": ["Our DFT code, r²SCAN+rVV10 single point with Bader charges (16 atoms, 80 k-points): 38 s on 16 vCPUs (Intel Xeon)."]}}